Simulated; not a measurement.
{"step": "NH2CH2CH2NH2* → NH2CH2CH2NH* + H*", "face": "NiAl(110)", "method": "r²SCAN+rVV10 single points in two plane-wave PAW programs, our DFT code and VASP 6.6.1 (at 600 eV, mostly on its GW or hard potentials, with real-space projectors and from a rough start in RPBE), on a saddle and the minima on its two sides, as rev-vdW-DF2 made them from a learned potential's path. They share the slab of 64 atoms, the k-mesh and the smearing. Both values are without spin, so that they can be compared. rev-vdW-DF2 found no moment at the saddle, though r²SCAN may have a lower, magnetic state. The minima needn't be the lowest states of the reactants and products, and a star marks what is adsorbed. This tests the programs, and says nothing of the functional's own error.", "bonded": {"before": "N to 1 Al (×2)", "top": "N to 1 Al (×2); H to 1 Ni", "after": "N to 1 Al and 1 Ni; H to 1 Al and 2 Ni; N to 1 Al"}, "top_above_the_minimum_before_it_eV": {"our DFT code": 0.793, "VASP": 0.782, "difference": "0.011 eV, 1.4% of their mean size"}, "top_above_the_minimum_after_it_eV": {"our DFT code": 1.067, "VASP": 1.07, "difference": "0.003 eV, 0.3% of their mean size"}, "run_times": ["r²SCAN+rVV10 single point on a slab in our DFT code, with a search for lower electronic states, 3 runs (76 atoms): 81 to 280 s each on 16 vCPUs (AMD EPYC, Intel Xeon)."]}